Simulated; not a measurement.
{"formula": "LiLuF4", "space_group": "I4_1/a", "property": "the elastic constants, and the bulk, shear and Young's moduli", "method": {"name": "small strains, starting from the crystal as relaxed in r²SCAN", "program": "our DFT code", "run_in": "r²SCAN", "as_run": ["Our DFT code strained the relaxed crystal, in r²SCAN."], "in_general": "The cell is strained slightly along each independent direction, its atoms are relaxed, and the elastic constants are read from the stresses, in the ground state's own method and magnetic order. The moduli are Hill's means for a dense polycrystal at 0 K. They say how a perfect crystal gives at first, and nothing of when it yields or breaks. Our DFT code, VASP or ABINIT gives the forces and stresses, and our own scripts fit the constants to them. Outside our DFT code they also relax the atoms, and they correct VASP's stress for its cutoff."}, "notes": ["Our DFT code strained the relaxed crystal, in r²SCAN."], "values": {"bulk_modulus_in_GPa": 93, "shear_modulus_in_GPa": 36, "Young's_modulus_in_GPa": 95}, "structure": {"origin_choice": 2, "cell": {"a": 5.11, "c": 10.509}, "sites": [["Li", "4a", 0, 0.25, 0.125], ["Lu", "4b", 0, 0.25, 0.625], ["F", "16f", 0.1664, 0.033, 0.7943]], "relaxed_in": "r²SCAN", "starting_structure": "a guess, made by putting other elements into another crystal's structure, and relaxing or resizing it with learned potentials"}, "notes_on_the_results": {"notes": ["Elastic constants in GPa (atoms relaxed under strains of about 1%, x along a and y in the plane of a and b): C₁₁ = 138, C₁₂ = 59.3, C₁₃ = 68.0, C₃₃ = 183, C₄₄ = 42.7, C₆₆ = 22.3, C₁₆ = 13.1.", "A polycrystal, by Hill's mean: bulk modulus 93.3 GPa, shear modulus 35.6 GPa, Young's modulus 94.9 GPa, Poisson's ratio 0.33."]}, "run_times": {"this_calculation": ["Our DFT code, r²SCAN relaxation in a fixed cell for the elastic constants, 4 runs (12 atoms, 128 k-points, 4 steps): 11 to 25 s each on 16 vCPUs (Intel Xeon), summing to 69 s.", "Our DFT code, r²SCAN relaxation in a fixed cell for the elastic constants (12 atoms, 128 k-points, 3 steps): 16 s on 4 vCPUs (Intel Xeon).", "Together these used 19 vCPU-minutes."]}}